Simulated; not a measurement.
{"formula": "YPd5S", "space_group": "P4/mmm", "property": "Bader charges", "method": {"name": "r²SCAN, with Bader's analysis of the density", "program": "our DFT code", "known_error": "In our tests on over 100 crystals, our DFT code's and VASP's mean charges of an element differed by 0.01 e in the median, and by about 0.3 e at most, in perchlorates, where our DFT code's match a calculation with all the electrons."}, "notes": ["Sites are numbered by element in the order of the structure's list, and are given only where an element's atoms differ by 0.05 e or more.", "A Bader charge is not an oxidation state: in a salt it's usually smaller, and in an alloy it also counts how the atoms share the space.", "Our own script averages the atoms' charges, and gives any maximum of the density on a bond between two like atoms of a non-metal or metalloid to those atoms.", "Electrons between the atoms, as in an electride, count as an atom's unless the density has a maximum there."], "structure": {"cell": {"a": 4.065, "c": 7.015}, "sites": [["Y", "1a", 0, 0, 0], ["Pd", "1c", 0.5, 0.5, 0], ["Pd", "4i", 0, 0.5, 0.2953], ["S", "1d", 0.5, 0.5, 0.5]], "relaxed_in": "r²SCAN", "starting_structure": "a guess, made by putting other elements into a structure that a learned potential had relaxed, and scaling its cell"}, "values": {"mean_charges_e": {"Y": 1.76, "Pd": -0.26, "S": -0.44}, "charges_of_unlike_sites_e": {"Pd1": -0.55, "Pd2": -0.19}, "mean_basin_volumes_Å3": {"Y": 13.0, "Pd": 17.7, "S": 14.5}}, "ground_state": {"method": "r²SCAN", "program": "our DFT code", "energy_above_hull_meV_per_atom": 125, "magnetic_order": "none"}, "run_times": {"this_property": ["Our DFT code, r²SCAN single point with Bader charges (7 atoms, 720 k-points): 17 s on 4 vCPUs (AMD EPYC)."]}}